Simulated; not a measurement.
{"series": "Paramagnetic defects on a site of Si in 3C-SiC, at the charge +2", "what_changes": "what is there (a small v is a vacancy)", "about": "These values are gathered from the members' own records, and the series may have further members that aren't given here. A pair of members is compared in the methods that have both. The methods disagree on it if two put it in opposite orders, each by more than any stated margin, and it's otherwise too close to tell if one is within that margin. Signs are counted likewise. A percentage is null where the mean size is within the margin. Agreement between methods doesn't show that they're right.", "quantities": [{"quantity": "the principal hyperfine coupling of ¹³C, for the shell and along the axis where it's largest in HSE06, in MHz", "methods_and_checks": ["These are calculated by DFT in VASP, in HSE06, a dielectric-dependent PBE0, r²SCAN and PBEsol, all at HSE06's static structure, with no spin–orbit coupling. Even in the hybrids, a small isotropic part can be off by tens of per cent or more for that reason, as each record's tests on radicals show. Each cell has one k-point. For the same spin density a coupling goes as 1/S. Against measured couplings, HSE06's median error in size was 7% for nuclei other than transition-metal guests' own, which passed our check, and 39% for those, which missed it: d³ and d⁵ ions were too small, and the d⁷ and d⁸ ions of Co, Ni and Cu too large."], "members": [{"member": "Au_Si, S = 1/2", "note": "its own record has a further note", "HSE06": 111.0, "DD-PBE0": 101.0, "r²SCAN": 129.0}, {"member": "Fe_Si, S = 1", "note": "has opposed spins; its own record has a further note", "HSE06": -25.1, "DD-PBE0": -18.6, "r²SCAN": -16.4}]}, {"quantity": "the principal hyperfine coupling of ²⁹Si, for the shell and along the axis where it's largest in HSE06, in MHz", "methods_and_checks": ["These are calculated by DFT in VASP, in HSE06, a dielectric-dependent PBE0, r²SCAN and PBEsol, all at HSE06's static structure, with no spin–orbit coupling. Even in the hybrids, a small isotropic part can be off by tens of per cent or more for that reason, as each record's tests on radicals show. Each cell has one k-point. For the same spin density a coupling goes as 1/S. Against measured couplings, HSE06's median error in size was 7% for nuclei other than transition-metal guests' own, which passed our check, and 39% for those, which missed it: d³ and d⁵ ions were too small, and the d⁷ and d⁸ ions of Co, Ni and Cu too large."], "members": [{"member": "Au_Si, S = 1/2", "note": "its own record has a further note", "HSE06": 21.0, "DD-PBE0": 18.4, "r²SCAN": 19.9}, {"member": "Fe_Si, S = 1", "note": "has opposed spins; its own record has a further note", "HSE06": -16.5, "DD-PBE0": -14.8, "r²SCAN": -15.1}]}]}